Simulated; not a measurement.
{"series": "Adsorption of butyl compounds, BuX, on hydroxylated monoclinic ZrO₂(-111), with 4.5 bridging OH per nm²", "what_changes": "the head group X", "about": "These values are gathered from the members' own records, and the series may have further members that aren't given here. A pair of members is compared in the methods that have both. The methods disagree on it if two put it in opposite orders, each by more than any stated margin, and it's otherwise too close to tell if one is within that margin. Signs are counted likewise. A percentage is null where the mean size is within the margin. Agreement between methods doesn't show that they're right.", "quantities": [{"quantity": "adsorption energy, in eV", "methods_and_checks": ["Plane-wave PAW DFT, with one adsorbate in a periodic slab's cell. A learned potential proposed the poses, r²SCAN+rVV10 relaxed the best, and the other functionals took its lowest structure, which they relaxed again on metals and left as it was elsewhere, so another form may be lower in them. Each value is for the lowest structure found in which the adsorbate stays whole, counted from the clean slab and the free adsorbate, and is negative for binding. A member that reacted in every start, or in effect in its lowest structure, is missing. Reactions weren't searched for and no barrier was calculated, so a member with no remark on a lower product may be only metastable too. Members can also differ in their cell, as each one's coverage shows, and unlike surfaces in their slab's thickness and in how fully they're ended."], "members": [{"member": "BuNH2", "note": "0.8 per nm²; N bonded to the surface's Zr at 2.40 Å, hydrogen-bonded, with 1 Zr–O bond of the slab opened; its class is unchecked against measurements", "r²SCAN+rVV10": -1.56, "rev-vdW-DF2": -1.41, "RPBE-D3": -1.52, "HSE06-D3": -1.72, "ωB97M-V": -1.6}, {"member": "BuOH", "note": "0.8 per nm²; O bonded to the surface's Zr at 2.23 Å, hydrogen-bonded, with 1 Zr–O bond of the slab opened; its class is unchecked against measurements", "r²SCAN+rVV10": -1.53, "rev-vdW-DF2": -1.34, "RPBE-D3": -1.28, "HSE06-D3": -1.61, "ωB97M-V": -1.5}, {"member": "BuSH", "note": "0.8 per nm²; S bonded to the surface's Zr at 2.83 Å, hydrogen-bonded, with 1 Zr–O bond of the slab opened; the search also met a lower product of a reaction, at -1.28 eV in r²SCAN+rVV10; its class is unchecked against measurements", "r²SCAN+rVV10": -1.11, "rev-vdW-DF2": -0.98, "RPBE-D3": -1.05, "HSE06-D3": -1.33, "ωB97M-V": -1.06}, {"member": "BuPO3H2", "note": "0.8 per nm²; O bonded to the surface's Zr at 2.14 Å, hydrogen-bonded, with 1 Zr–O bond of the slab opened; the search also met a lower product of a reaction, at -2.92 eV in r²SCAN+rVV10; its class is unchecked against measurements", "r²SCAN+rVV10": -2.48, "rev-vdW-DF2": -2.23, "RPBE-D3": -2.2, "HSE06-D3": -2.7, "ωB97M-V": -2.45}], "agreement": {"margin": 0.05, "all methods": {"on_each_member's_sign": {"agree": 4, "disagree": 0}, "on_each_pair's_order": {"agree": 5, "disagree": 0, "too_close_to_tell": 1}}, "rev-vdW-DF2 against r²SCAN+rVV10": {"on_each_member's_sign": {"agree": 4, "disagree": 0}, "on_each_pair's_order": {"agree": 5, "disagree": 0, "too_close_to_tell": 1}, "mean_difference": 0.18, "mean_absolute_difference_as_percent_of_the_mean_size": 10.8, "mean_absolute_difference_in_changes_between_members_as_percent_of_their_mean_size": 9.7}, "RPBE-D3 against r²SCAN+rVV10": {"on_each_member's_sign": {"agree": 4, "disagree": 0}, "on_each_pair's_order": {"agree": 5, "disagree": 0, "too_close_to_tell": 1}, "mean_difference": 0.157, "mean_absolute_difference_as_percent_of_the_mean_size": 9.4, "mean_absolute_difference_in_changes_between_members_as_percent_of_their_mean_size": 22.0}, "HSE06-D3 against r²SCAN+rVV10": {"on_each_member's_sign": {"agree": 4, "disagree": 0}, "on_each_pair's_order": {"agree": 5, "disagree": 0, "too_close_to_tell": 1}, "mean_difference": -0.17, "mean_absolute_difference_as_percent_of_the_mean_size": 10.2, "mean_absolute_difference_in_changes_between_members_as_percent_of_their_mean_size": 11.6}, "ωB97M-V against r²SCAN+rVV10": {"on_each_member's_sign": {"agree": 4, "disagree": 0}, "on_each_pair's_order": {"agree": 5, "disagree": 0, "too_close_to_tell": 1}, "mean_difference": 0.0175, "mean_absolute_difference_as_percent_of_the_mean_size": 2.2, "mean_absolute_difference_in_changes_between_members_as_percent_of_their_mean_size": 6.5}}}]}